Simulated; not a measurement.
{"property": "ideal shear strength", "host": "LaAlO3", "host_structure": "rhombohedral perovskite", "load": "shear on (1 1 -2 0) along [-1 1 0 1]", "series": ["Ideal strengths of rhombohedral perovskite LaAlO3", "The ideal strength of rhombohedral perovskite crystals in shear on (1 1 -2 0) along [-1 1 0 1]"], "definition": "The crystal's (1 1 -2 0) planes, whose normal is z, are sheared evenly towards [-1 1 0 1], which is x, with its atoms and the other five stresses relaxed. The ideal strength is the first peak of the true stress against the engineering strain, along a path that keeps the cell's periodicity and the symmetry that the load leaves. It is an upper bound for a crystal with no defects, and real ones usually fail far below it.", "method": "r²SCAN, PBEsol and RPBE each relaxed the crystal and followed its own path, in VASP 6.6.1 (a patched build), in a cell of 10 atoms with 216 k-points and Gaussian smearing of 0.07 eV. All values are from plane waves to 600 eV and the PAW datasets La_GW, Al and O_GW_new. Stresses were corrected for the basis's Pulay stress. An optimiser of ours relaxed whatever the load's symmetry leaves free, until what was left should change the stress by about 1% or 0.02 GPa, though a point, even the peak, can be some 6% high where the crystal is about to give way. The highest point was then nudged, within that symmetry, and relaxed again more tightly. A fall of under 2% or 0.03 GPa isn't counted as a peak. The peak is the highest calculated point, so its strain can be off by half a step, and its stress can be about 2% low. HSE06 is a single point at r²SCAN's peak, on 27 k-points. Its stress is the slope of its energy along that path, with r²SCAN's change to the finer mesh added, so it only estimates its own peak. The runs had no spin. r²SCAN's path was tested near its highest stress, and further back if it was unstable there. The test took the phonons by finite displacements (Phonopy), at the 2 wavevectors of a supercell of 20 atoms with 31 k-points, and long waves in every direction from the elastic constants under that stress. It misses instabilities at other wavevectors, and any that has healed by that strain. Wavevectors are in the conventional cell's reciprocal vectors. A long wave's stiffness isn't given where a phonon at Γ is imaginary. Gaps are those on the k-mesh. There is no spin–orbit coupling, zero-point motion or temperature.", "known_errors": "On the cases calculated so far, the main method missed its check against published measurements, most of them taken from abstracts or at second hand: a crystal's lowest limit in shear differed from the stress at an indenter's first pop-in by 38% (1.9 GPa) at the median of 22 crystals, and was the higher in 12, and the order was right in 83% of the pairs whose measurements differ by over 30%. In a sample of cases, a finer k-mesh with less smearing moved most peaks by under 1%, but several metals' by up to 7%. Where a curve pauses, the mesh can also decide whether that pause counts as the first peak, and so change the value severalfold. Single points in a second code, our DFT code, on the same structures gave most peak stresses within 2%, and all over 1 GPa within 6%. Where PBEsol's peak was estimated in the same way as HSE06's, as a test, it missed that functional's own by 1% at the median, but by over 10% in a few cases.", "doubts": ["Some of these results are doubtful; see the notes after them."], "peak_stress_GPa": {"r2SCAN": 16.8, "PBEsol": 18.8, "RPBE": 13.9, "HSE06": 18.8}, "agreement": "The methods span 4.9 GPa, or 29% of their mean size.", "strain_at_the_peak_percent": {"r2SCAN": 17.5, "PBEsol": 28.0, "RPBE": 28.0}, "how_the_path_ends": {"r2SCAN": "The stress drops by a few per cent between the peak and a strain of 18.4%, and then begins to rise again.", "PBEsol and RPBE": "The stress passes through a smooth peak."}, "earlier_instability": "In r²SCAN the path becomes unstable at about 14.5% strain and 14.2 GPa, which is 84% of its highest stress, by a soft phonon at Γ. Beyond that the crystal would leave this path. It may fail there, or turn into a less symmetric form that carries more, which wasn't followed.", "peak_stress_over_modulus_under_this_load_r2SCAN": 0.623, "unstrained_crystal": {"space_group": "R-3c (167)", "conventional_cell_to_which_the_indices_refer": {"r2SCAN": {"a_ang": 5.365, "c_ang": 13.103, "gamma": 120.0}, "PBEsol": {"a_ang": 5.354, "c_ang": 13.047, "gamma": 120.0}, "RPBE": {"a_ang": 5.456, "c_ang": 13.295, "gamma": 120.0}}, "modulus_under_this_load_from_the_elastic_constants_r2SCAN_GPa": 27.0, "the_same_from_a_parabola_through_the_path's_first_three_points_r2SCAN_GPa": 58.4, "structure_r2SCAN": {"cell_ang": [[2.667, 3.79, 2.683], [5.354, 0.0, 0.0], [2.667, 3.79, -2.683]], "atoms_ang": ["La 2.672 1.895 0.000", "La 8.016 5.685 0.000", "Al 0.000 0.000 0.000", "Al 5.344 3.790 0.000", "O 6.602 3.903 1.421", "O 6.763 3.677 -1.261", "O 5.339 5.685 -0.160", "O 4.085 3.677 -1.421", "O 3.925 3.903 1.261", "O 5.349 1.895 0.160"]}}, "path_r2SCAN": {"columns": ["strain_percent", "stress_GPa", "energy_meV_per_atom", "volume_change_percent", "strain_along_z_percent", "the_La–O_bond_that_stretches_most_ang", "gap_eV"], "rows": ["0.0 | 0.0 | 0.0 | 0.0 | 0.0 | 2.682 | 4.39", "1.4 | 1.05 | 0.4 | 0.0 | -0.1 | 2.76 | 4.06", "1.92 | 1.57 | 0.9 | 0.0 | 0.0 | 2.782 | 3.99", "2.4 | 2.08 | 1.5 | 0.0 | 0.0 | 2.817 | 3.9", "3.5 | 3.14 | 3.4 | 0.0 | 0.0 | 2.857 | 3.8", "5.2 | 4.97 | 8.2 | 0.2 | 0.1 | 2.878 | 3.65", "7.0 | 6.77 | 15.2 | 0.3 | 0.2 | 2.909 | 3.51", "10.5 | 10.3 | 35.5 | 0.7 | 0.5 | 2.959 | 3.23", "14.0 | 13.7 | 64.0 | 1.3 | 1.0 | 3.0 | 2.97", "16.9 | 16.4 | 93.8 | 1.8 | 1.5 | 3.027 | 2.79", "17.5 | 16.8 | 100.1 | 2.0 | 1.6 | 2.999 | 2.78", "18.4 | 16.2 | 108.4 | 2.6 | 1.9 | 2.69 | 3.11", "18.8 | 16.4 | 113.1 | 2.8 | 2.0 | 2.688 | 3.1", "19.2 | 16.6 | 118.0 | 2.9 | 2.1 | 2.677 | 3.1"]}, "tests_of_stability_r2SCAN": {"columns": ["strain_percent", "lowest_phonon", "stiffness_of_the_softest_long_wave_GPa"], "rows": ["7.0 | 1.65 THz at Γ | 96.5", "14.0 | 1.43 THz at Γ | 81.9", "16.9 | 3.14i THz at Γ | –"]}, "path_PBEsol_strain_percent_and_stress_GPa": "0.0 0.0; 1.4 0.87; 1.92 1.31; 2.4 1.83; 3.5 2.89; 5.2 4.69; 7.0 6.49; 10.5 10.1; 14.0 13.5; 17.5 16.6; 19.2 17.4; 21.0 18.1; 24.5 18.7; 28.0 18.8; 31.5 18.8; 35.0 18.4", "path_RPBE_strain_percent_and_stress_GPa": "0.0 0.0; 1.4 0.95; 3.5 2.59; 4.4 3.3; 5.2 4.03; 7.0 5.47; 8.8 6.87; 10.5 8.18; 14.0 10.4; 17.5 12.1; 21.0 13.3; 24.5 13.9; 28.0 13.9; 31.5 13.5", "at_the_highest_stress_r2SCAN": {"space_group": "P-1 (2)", "stresses_xx_yy_zz_yz_xz_xy_GPa_tension_positive": [0.01, 0.03, 0.01, -0.02, 16.8, 0.0], "bonds_in_the_cell_with_their_lengths_unstrained_and_here_ang": ["2 La–O: 2.68 to 3.00", "4 Al–O: 1.90 to 2.09", "2 La–O: 2.68 to 2.81", "4 La–O: 2.52 to 2.55", "2 Al–O: 1.90 to 1.91", "2 La–O: 2.52 to 2.52", "2 Al–O: 1.90 to 1.90", "2 more sets", "2 La–O: 2.68 to 2.59", "2 La–O: 2.68 to 2.57", "4 Al–O: 1.90 to 1.79"], "structure": {"cell_ang": [[3.167, 3.762, 2.726], [5.408, 0.0, 0.0], [2.228, 3.771, -2.726]], "atoms_ang": ["La 2.674 1.890 -0.006", "La 8.128 5.642 0.006", "Al 0.000 0.000 0.000", "Al 5.401 3.766 0.000", "O 6.960 3.817 1.398", "O 6.561 3.460 -1.327", "O 5.521 5.650 -0.263", "O 3.843 3.715 -1.398", "O 4.241 4.073 1.327", "O 5.282 1.882 0.263"]}}, "gaps_there_on_HSE06's_mesh_eV": {"HSE06": 3.83, "r2SCAN": 2.91}, "notes_on_the_results": {"doubts": ["The functionals peak at very different strains, so they may not fail in the same way.", "A soft mode at Γ (0.84 THz) probably makes this crystal much more compliant over its first few tenths of a per cent of strain. So the modulus from the elastic constants is under half the path's slope, and the peak's ratio to it is unusually high."]}, "run_times": ["r²SCAN relaxation of the crystal, in VASP (10 atoms): 244 s on 32 vCPUs (Intel Xeon).", "r²SCAN relaxations along the path, in VASP, 9 runs (10 atoms): 437 to 2,997 s each on 32 vCPUs (AMD EPYC, Intel Xeon).", "HSE06 single point at the peak, in VASP (10 atoms): 1,276 s on 32 vCPUs (AMD EPYC).", "r²SCAN single point at the peak, in VASP (10 atoms): 36 s on 32 vCPUs (Intel Xeon).", "r²SCAN phonons and stiffness of the unstrained crystal, in VASP (20 atoms): 1,487 s on 32 vCPUs (Intel Xeon).", "r²SCAN phonons and stiffness of the strained crystal, in VASP, 3 runs (20 atoms): 3,678 to 4,007 s each on 32 vCPUs (Intel Xeon).", "PBEsol relaxation of the crystal, in VASP (10 atoms): 112 s on 32 vCPUs (AMD EPYC).", "PBEsol relaxations along the path, in VASP, 3 runs (10 atoms): 1,317 to 1,799 s each on 32 vCPUs (AMD EPYC).", "RPBE relaxation of the crystal, in VASP (10 atoms): 162 s on 32 vCPUs (AMD EPYC).", "RPBE relaxations along the path, in VASP, 5 runs (10 atoms): 851 to 1,393 s each on 32 vCPUs (AMD EPYC)."]}